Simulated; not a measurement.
{"formula": "KBaAs", "space_group": "P6_3/mmc", "property": "Bader charges", "method": {"name": "r²SCAN+rVV10, with Bader's analysis of the density", "program": "our DFT code", "known_error": "In our tests on over 100 crystals, our DFT code's and VASP's mean charges of an element differed by 0.01 e in the median, and by about 0.3 e at most, in perchlorates, where our DFT code's match a calculation with all the electrons."}, "notes": ["A Bader charge is not an oxidation state: in a salt it's usually smaller, and in an alloy it also counts how the atoms share the space.", "Our own script averages the atoms' charges, and gives any maximum of the density on a bond between two like atoms of a non-metal or metalloid to those atoms."], "caution": "The crystal's structure or ground state is in some doubt; see the notes after the results.", "structure": {"cell": {"a": 5.669, "c": 7.062}, "sites": [["K", "2a", 0, 0, 0], ["Ba", "2c", "1/3", "2/3", 0.25], ["As", "2d", "1/3", "2/3", 0.75]], "relaxed_in": "r²SCAN+rVV10", "starting_structure": "a guess, made by putting other elements into another crystal's structure, and relaxing or resizing it with learned potentials"}, "values": {"mean_charges_e": {"K": 0.7, "Ba": 1.23, "As": -1.93}, "mean_basin_volumes_Å3": {"K": 21.8, "Ba": 29.7, "As": 46.8}}, "ground_state": {"method": "r²SCAN+rVV10", "program": "our DFT code", "energy_above_hull_meV_per_atom": 0, "magnetic_order": "none"}, "notes_on_the_results": {"notes": ["The remaining notes are on the crystal's structure and ground state.", "At its size, the gap in r²SCAN+rVV10 is typically 20 to 40% too narrow, by our tests, and can be under half the real one."]}, "run_times": {"this_property": ["Our DFT code, r²SCAN+rVV10 single point with Bader charges (6 atoms, 294 k-points): 18 s on 4 vCPUs (Intel Xeon)."]}}